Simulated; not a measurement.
{"material": "Pmc2₁ AlGaN₂(100) [wurtzite (11-20)] on P6₃/mmc WS₂(0001)", "family": "junctions of semiconductors and insulators", "design": {"substrate": "WS2", "film": "AlGaN2", "fit": 1}, "method": "One abrupt interface between two stoichiometric slabs in vacuum, at 0 K, with the film strained to the substrate. Indices are on the axes of each space group's standard setting. Each crystal was relaxed beforehand in r²SCAN+rVV10 in VASP. The learned potential PET-MAD ranked its faces and endings, and with D3 chose the arrangement, and but for magnetic metals and some other magnets set the film's thinning and inner displacements and each slab's far face, which DFT holds as they are. r²SCAN+rVV10 in our DFT code (PAW, 480 eV, dipole correction) relaxed up to 6 Å on each side of the interface, and the same atoms of each slab alone, for up to three pairs of endings. The values are those of the pair with the highest work of separation less the cost of its two cuts, which is the potential's less what the bare slabs gain in DFT. Band edges are those of the unstrained bulk crystals in HSE06, plus any spin–orbit shift from r²SCAN in VASP, lined up by the atoms' potentials in each slab's middle, and followed to the interface along any field there.", "check_against_measurements": {"summary": "The valence offsets were compared with published measurements on 103 pairs, whatever face was measured, and the conduction offsets on 40, many of them derived from measured gaps. They were 0.91 and 0.93 eV off (root mean square). Half of the valence offsets were within 0.38 eV, but 19 missed by over 1 eV, and the worst by 3.9 eV. Sorted afterwards, those with a face that is said to be made neutral by a partly filled plane, or with a warning of a field, did no better than predicting no change, and those with a gap of over 6 eV were about 1.2 eV off. The work and the dipole are unchecked. About a fifth of the library was added after this comparison: most of its magnets, ordered alloys and semimetals, every crystal of over 24 atoms, and those with Pr, Nd or a noble gas.", "properties": {"valence offset": {"bar": "missed, with a mean error in a change of 0.92 eV, against a bar of 0.35 and 1.76 for predicting no change", "least_change_taken_as_resolved": "0.95 eV"}, "conduction offset": {"bar": "missed, with a mean error in a change of 0.70 eV, against a bar of 0.35 and 1.42 for predicting no change", "least_change_taken_as_resolved": "0.95 eV"}}}, "warnings": ["Under this face, AlGaN₂'s ordered cell has planes with unlike shares of Ga and Al, where a random alloy's are alike. So its bare levels and the values belong to this ordering and ending, and needn't be the alloy's.", "AlGaN₂ is a small ordered cell, which stands for a crystal whose mixed atoms are usually disordered. Its gap and band edges may differ from a random one's by a few tenths of an eV.", "Nothing tests how far the two crystals would react in time, or whether this interface could be grown. Other faces, endings or oxygen contents can give very different values."], "substrate": {"formula": "WS2", "space_group": "P6_3/mmc", "lattice_lengths_A": [3.167, 3.167, 12.419], "face": "(0001)", "cells_in_the_ending": 1, "outer_planes_before_relaxing": "S, W at 1.6 Å", "on_the_relaxed_bare_face": "each element's outermost atom lies at a depth of 0.0 Å for S and 1.6 Å for W", "hse06_gap_eV": 1.5, "r2scan_rvv10_gap_without_spin_orbit_coupling_eV": 1.11, "spin_orbit_coupling_included": true, "bare_ionisation_energy_eV": 5.46, "bare_electron_affinity_eV": 3.95}, "film": {"formula": "AlGaN2", "space_group": "Pmc2_1", "lattice_lengths_A": [3.141, 5.435, 5.088], "face": "(100)", "cells_in_the_ending": 1, "outer_planes_before_relaxing": "Ga₂N₂, Al₂N₂ at 1.6 Å", "on_the_relaxed_bare_face": "each element's outermost atom lies at a depth of 0.0 Å for N, 0.2 Å for Ga and 1.5 Å for Al", "note": "The lattice lengths are the unstrained crystal's, and the bare levels the strained film's.", "hse06_gap_eV": 4.39, "r2scan_rvv10_gap_without_spin_orbit_coupling_eV": 3.55, "spin_orbit_coupling_included": true, "bare_ionisation_energy_eV": 7.08, "bare_electron_affinity_eV": 2.69}, "fit": "3 cells of AlGaN₂(100) on 10 of WS₂(0001), with [010] along [1-100], in 86.9 Å² and 264 atoms; the film is strained by +3.8% and +0.9% in the plane and −1.0% along its normal", "values": {"valence_offset_eV": -1.37, "conduction_offset_eV": 1.52, "work_of_separation_J_per_m2": 0.36, "shortest_distance_across_A": 2.98, "interface_dipole_eV": 0.25, "alignment": "straddling (type I), with the lower conduction edge in WS₂ and the higher valence edge in WS₂"}, "standard_errors": {"valence_offset_eV": 0.16, "conduction_offset_eV": 0.16, "shortest_distance_across_A": 0.03}, "definitions": {"valence_offset_eV": "The film's valence edge less the substrate's.", "conduction_offset_eV": "The film's conduction edge less the substrate's.", "work_of_separation_J_per_m2": "The energy to part the interface into two relaxed slabs, with the film still strained.", "shortest_distance_across_A": "The shortest distance between an atom of the substrate and one of the film.", "interface_dipole_eV": "How far joining raises the film's levels against the substrate's, from where a common vacuum level puts them.", "standard_errors": "Rough allowances for tied endings, a field in a slab, charge in r²SCAN's bands or a semimetal's gap on the k-mesh. They aren't statistical, and leave out the method's own error."}, "search": ["the learned potential PET-MAD, with D3's dispersion, relaxed 32 placings of 2 pairs of endings, and has a work of separation of 0.44 J/m² for this one", "WS₂ ends, before relaxing and in one cell of its face, in S, W at 1.6 Å", "AlGaN₂ ends, before relaxing and in one cell of its face, in Ga₂N₂, Al₂N₂ at 1.6 Å", "AlGaN₂'s indices are on its ordered cell's axes, and its (100) is the (11-20) face of its parent wurtzite"], "other_endings": ["in the same DFT with AlGaN₂ ending in Al₂N₂, Ga₂N₂ at 1.6 Å, which ranks 0.00 J/m² behind: valence offset −1.06 eV, conduction offset +1.83 eV, dipole +0.26 eV and work of separation 0.36 J/m², with a bare ionisation energy of 6.77 eV for AlGaN₂ and N–S nearest across (its joined cell's furthest atom, of Al, moved 0.32 Å)", "another pair of endings ties with the first, in this ranking or in the potential's alone, so its values could have come first"], "bonding": "shortest distance across 2.98 Å (N–S, the film's atom first); contacts within 1.17 times their covalent radii and 0.7 Å of both atoms' shortest: none", "structure": {"cell_A": [[0.0, 5.486, 0.0], [-15.837, 0.0, 0.0], [0.0, 0.0, 56.0]], "symbols": "S W S S W S S W S S W S S W S S W S S W S S W S S W S S W S S W S S W S S W S S W S S W S S W S S W S S W S S W S S W S S W S S W S S W S S W S S W S S W S S W S S W S S W S S W S S W S S W S S W S S W S S W S S W S S W S S W S S W S S W S Al Al N N Ga Ga N N Al Al N N Ga Ga N N Al Al N N Ga Ga N N Al Al N N Ga Ga N N Al Al N N Ga Ga N N Al Al N N Ga Ga N N Al Al N N Ga Ga N N Al Al N N Ga Ga N N Al Al N N Ga Ga N N Al Al N N Ga Ga N N Al Al N N Ga Ga N N Al Al N N Ga Ga N N Al Al N N Ga Ga N N Al Al N N Ga Ga N N Al Al N N Ga Ga N N Al Al N N Ga Ga N N Al Al N N Ga Ga N N Al Al N N Ga Ga N N", "substrate_atoms": 120, "positions_from_the_learned_potential_A": [[-11.08, 0.91, 7.24], [-12.67, 1.83, 8.81], [-11.09, 0.91, 10.37], [-12.67, 1.83, 13.42], [-11.09, 0.91, 14.98], [-12.67, 1.83, 16.54], [-11.09, 0.91, 19.63], [-12.67, 1.83, 21.19], [-11.09, 0.91, 22.75], [-12.66, 1.82, 25.78], [-11.08, 0.91, 27.36], [-12.66, 1.82, 28.9], [-12.67, 3.66, 7.24], [-14.25, 4.57, 8.81], [-12.67, 3.66, 10.37], [-14.25, 4.57, 13.42], [-12.67, 3.66, 14.98], [-14.25, 4.57, 16.54], [-12.67, 3.66, 19.63], [-14.25, 4.57, 21.19], [-12.67, 3.66, 22.75], [-14.26, 4.57, 25.8], [-12.67, 3.65, 27.34], [-14.22, 4.57, 28.92], [-7.92, 0.91, 7.24], [-9.5, 1.83, 8.81], [-7.92, 0.91, 10.37], [-9.5, 1.83, 13.42], [-7.92, 0.91, 14.98], [-9.5, 1.83, 16.54], [-7.92, 0.91, 19.63], [-9.5, 1.83, 21.19], [-7.92, 0.91, 22.75], [-9.48, 1.84, 25.83], [-7.91, 0.92, 27.41], [-9.52, 1.82, 28.97], [-9.5, 3.66, 7.24], [-11.09, 4.57, 8.81], [-9.5, 3.66, 10.37], [-11.09, 4.57, 13.42], [-9.5, 3.66, 14.98], [-11.09, 4.57, 16.54], [-9.5, 3.66, 19.63], [-11.09, 4.57, 21.19], [-9.5, 3.66, 22.75], [-11.06, 4.57, 25.8], [-9.5, 3.66, 27.41], [-11.12, 4.58, 28.91], [-4.75, 0.91, 7.24], [-6.34, 1.83, 8.81], [-4.75, 0.91, 10.37], [-6.33, 1.83, 13.42], [-4.75, 0.91, 14.98], [-6.33, 1.83, 16.54], [-4.75, 0.91, 19.63], [-6.33, 1.83, 21.19], [-4.75, 0.91, 22.75], [-6.35, 1.83, 25.8], [-4.75, 0.92, 27.33], [-6.3, 1.83, 28.93], [-6.33, 3.66, 7.24], [-7.92, 4.57, 8.81], [-6.33, 3.66, 10.37], [-7.92, 4.57, 13.42], [-6.33, 3.66, 14.98], [-7.92, 4.57, 16.54], [-6.33, 3.66, 19.63], [-7.92, 4.57, 21.19], [-6.33, 3.66, 22.75], [-7.92, 4.58, 25.83], [-6.33, 3.66, 27.37], [-7.89, 4.58, 28.97], [-1.58, 0.91, 7.24], [-3.17, 1.83, 8.81], [-1.58, 0.91, 10.37], [-3.17, 1.83, 13.42], [-1.58, 0.91, 14.98], [-3.17, 1.83, 16.54], [-1.58, 0.91, 19.63], [-3.17, 1.83, 21.19], [-1.58, 0.91, 22.75], [-3.14, 1.83, 25.79], [-1.58, 0.92, 27.4], [-3.2, 1.83, 28.91], [-3.17, 3.66, 7.24], [-4.75, 4.57, 8.81], [-3.17, 3.66, 10.37], [-4.75, 4.57, 13.42], [-3.17, 3.66, 14.98], [-4.75, 4.57, 16.54], [-3.17, 3.66, 19.63], [-4.75, 4.57, 21.19], [-3.17, 3.66, 22.75], [-4.75, 4.56, 25.78], [-3.16, 3.66, 27.36], [-4.74, 4.59, 28.89], [-14.25, 0.91, 7.24], [-0.0, 1.83, 8.81], [-14.25, 0.91, 10.37], [-0.0, 1.83, 13.42], [-14.25, 0.91, 14.98], [-0.0, 1.83, 16.54], [-14.25, 0.91, 19.63], [-0.0, 1.83, 21.19], [-14.25, 0.91, 22.75], [-0.0, 1.83, 25.82], [-14.25, 0.91, 27.36], [-15.81, 1.82, 28.96], [-15.84, 3.66, 7.24], [-1.58, 4.57, 8.81], [-15.84, 3.66, 10.37], [-1.58, 4.57, 13.42], [-0.0, 3.66, 14.98], [-1.58, 4.57, 16.54], [-0.0, 3.66, 19.63], [-1.58, 4.57, 21.19], [-0.0, 3.66, 22.75], [-1.57, 4.58, 25.82], [-15.83, 3.66, 27.4], [-1.6, 4.57, 28.96], [-6.8, 1.34, 48.55], [-9.44, 5.39, 48.55], [-5.02, 1.47, 48.76], [-7.66, 5.27, 48.75], [-9.55, 2.46, 47.29], [-6.91, 4.27, 47.29], [-7.55, 2.44, 47.24], [-4.91, 4.3, 47.25], [-6.9, 1.53, 45.66], [-9.54, 5.21, 45.66], [-4.97, 1.5, 45.69], [-7.61, 5.24, 45.69], [-9.55, 2.45, 44.13], [-6.91, 4.29, 44.13], [-7.54, 2.43, 44.13], [-4.9, 4.31, 44.13], [-6.91, 1.53, 42.58], [-9.55, 5.2, 42.58], [-4.97, 1.49, 42.58], [-7.61, 5.25, 42.58], [-9.55, 2.45, 41.02], [-6.91, 4.29, 41.02], [-7.54, 2.42, 41.02], [-4.9, 4.31, 41.02], [-6.91, 1.53, 39.47], [-9.55, 5.2, 39.47], [-4.97, 1.49, 39.47], [-7.61, 5.25, 39.47], [-9.55, 2.45, 37.91], [-6.91, 4.29, 37.91], [-7.54, 2.42, 37.91], [-4.9, 4.31, 37.91], [-6.91, 1.53, 36.36], [-9.55, 5.2, 36.37], [-4.98, 1.49, 36.36], [-7.62, 5.24, 36.36], [-9.55, 2.45, 34.81], [-6.91, 4.28, 34.83], [-7.54, 2.41, 34.81], [-4.9, 4.32, 34.82], [-6.92, 1.51, 33.22], [-9.56, 5.21, 33.23], [-4.99, 1.48, 33.24], [-7.63, 5.24, 33.23], [-9.45, 2.59, 31.87], [-6.82, 4.1, 31.9], [-7.61, 2.44, 31.78], [-4.99, 4.27, 31.8], [-12.07, 1.34, 48.55], [-14.71, 5.39, 48.55], [-10.3, 1.47, 48.76], [-12.94, 5.27, 48.75], [-14.83, 2.46, 47.29], [-12.19, 4.27, 47.29], [-12.83, 2.44, 47.24], [-10.19, 4.3, 47.25], [-12.18, 1.53, 45.66], [-14.82, 5.21, 45.66], [-10.24, 1.5, 45.69], [-12.88, 5.24, 45.69], [-14.82, 2.45, 44.13], [-12.18, 4.29, 44.13], [-12.82, 2.43, 44.13], [-10.18, 4.31, 44.13], [-12.19, 1.53, 42.58], [-14.83, 5.2, 42.58], [-10.25, 1.49, 42.58], [-12.89, 5.25, 42.58], [-14.83, 2.45, 41.02], [-12.19, 4.29, 41.02], [-12.82, 2.42, 41.02], [-10.18, 4.31, 41.02], [-12.19, 1.53, 39.47], [-14.83, 5.2, 39.47], [-10.25, 1.49, 39.47], [-12.89, 5.25, 39.47], [-14.83, 2.45, 37.91], [-12.19, 4.29, 37.91], [-12.82, 2.42, 37.91], [-10.18, 4.31, 37.91], [-12.19, 1.53, 36.37], [-14.83, 5.21, 36.37], [-10.25, 1.49, 36.36], [-12.9, 5.25, 36.36], [-14.83, 2.46, 34.83], [-12.19, 4.28, 34.83], [-12.82, 2.42, 34.82], [-10.18, 4.32, 34.82], [-12.2, 1.52, 33.23], [-14.84, 5.23, 33.22], [-10.27, 1.48, 33.22], [-12.91, 5.25, 33.24], [-14.74, 2.63, 31.91], [-12.07, 4.11, 31.94], [-12.91, 2.47, 31.8], [-10.24, 4.26, 31.8], [-1.52, 1.34, 48.55], [-4.16, 5.39, 48.55], [-15.58, 1.47, 48.76], [-2.38, 5.27, 48.75], [-4.27, 2.46, 47.29], [-1.63, 4.27, 47.29], [-2.27, 2.44, 47.24], [-15.47, 4.3, 47.25], [-1.63, 1.53, 45.66], [-4.26, 5.21, 45.66], [-15.52, 1.5, 45.69], [-2.33, 5.24, 45.69], [-4.27, 2.45, 44.13], [-1.63, 4.29, 44.13], [-2.26, 2.43, 44.13], [-15.46, 4.31, 44.13], [-1.63, 1.53, 42.58], [-4.27, 5.2, 42.58], [-15.52, 1.49, 42.58], [-2.33, 5.25, 42.58], [-4.27, 2.45, 41.02], [-1.63, 4.29, 41.02], [-2.26, 2.42, 41.02], [-15.46, 4.31, 41.02], [-1.63, 1.53, 39.47], [-4.27, 5.2, 39.47], [-15.52, 1.49, 39.47], [-2.33, 5.25, 39.47], [-4.27, 2.45, 37.91], [-1.63, 4.29, 37.91], [-2.26, 2.42, 37.91], [-15.46, 4.31, 37.91], [-1.63, 1.53, 36.37], [-4.27, 5.21, 36.37], [-15.53, 1.49, 36.36], [-2.34, 5.24, 36.36], [-4.27, 2.45, 34.84], [-1.64, 4.28, 34.81], [-2.26, 2.42, 34.82], [-15.46, 4.32, 34.81], [-1.64, 1.52, 33.23], [-4.29, 5.22, 33.23], [-15.55, 1.49, 33.23], [-2.36, 5.25, 33.22], [-4.15, 2.63, 31.95], [-1.53, 4.14, 31.86], [-2.33, 2.47, 31.79], [-15.53, 4.3, 31.78]], "relaxed_positions_A": [[-11.08, 0.91, 7.24], [-12.67, 1.83, 8.81], [-11.09, 0.91, 10.37], [-12.67, 1.83, 13.42], [-11.09, 0.91, 14.98], [-12.67, 1.83, 16.54], [-11.09, 0.91, 19.63], [-12.67, 1.83, 21.19], [-11.09, 0.91, 22.75], [-12.67, 1.82, 25.78], [-11.09, 0.92, 27.35], [-12.66, 1.83, 28.9], [-12.67, 3.66, 7.24], [-14.25, 4.57, 8.81], [-12.67, 3.66, 10.37], [-14.25, 4.57, 13.42], [-12.67, 3.66, 14.98], [-14.25, 4.57, 16.54], [-12.67, 3.66, 19.63], [-14.25, 4.57, 21.19], [-12.67, 3.66, 22.75], [-14.27, 4.57, 25.8], [-12.67, 3.66, 27.33], [-14.22, 4.58, 28.93], [-7.92, 0.91, 7.24], [-9.5, 1.83, 8.81], [-7.92, 0.91, 10.37], [-9.5, 1.83, 13.42], [-7.92, 0.91, 14.98], [-9.5, 1.83, 16.54], [-7.92, 0.91, 19.63], [-9.5, 1.83, 21.19], [-7.92, 0.91, 22.75], [-9.49, 1.84, 25.82], [-7.91, 0.93, 27.4], [-9.52, 1.83, 28.95], [-9.5, 3.66, 7.24], [-11.09, 4.57, 8.81], [-9.5, 3.66, 10.37], [-11.09, 4.57, 13.42], [-9.5, 3.66, 14.98], [-11.09, 4.57, 16.54], [-9.5, 3.66, 19.63], [-11.09, 4.57, 21.19], [-9.5, 3.66, 22.75], [-11.07, 4.57, 25.79], [-9.5, 3.67, 27.39], [-11.12, 4.58, 28.91], [-4.75, 0.91, 7.24], [-6.34, 1.83, 8.81], [-4.75, 0.91, 10.37], [-6.33, 1.83, 13.42], [-4.75, 0.91, 14.98], [-6.33, 1.83, 16.54], [-4.75, 0.91, 19.63], [-6.33, 1.83, 21.19], [-4.75, 0.91, 22.75], [-6.35, 1.84, 25.8], [-4.75, 0.92, 27.32], [-6.3, 1.83, 28.93], [-6.33, 3.66, 7.24], [-7.92, 4.57, 8.81], [-6.33, 3.66, 10.37], [-7.92, 4.57, 13.42], [-6.33, 3.66, 14.98], [-7.92, 4.57, 16.54], [-6.33, 3.66, 19.63], [-7.92, 4.57, 21.19], [-6.33, 3.66, 22.75], [-7.92, 4.59, 25.83], [-6.32, 3.66, 27.37], [-7.9, 4.58, 28.96], [-1.58, 0.91, 7.24], [-3.17, 1.83, 8.81], [-1.58, 0.91, 10.37], [-3.17, 1.83, 13.42], [-1.58, 0.91, 14.98], [-3.17, 1.83, 16.54], [-1.58, 0.91, 19.63], [-3.17, 1.83, 21.19], [-1.58, 0.91, 22.75], [-3.15, 1.83, 25.79], [-1.58, 0.92, 27.39], [-3.2, 1.83, 28.91], [-3.17, 3.66, 7.24], [-4.75, 4.57, 8.81], [-3.17, 3.66, 10.37], [-4.75, 4.57, 13.42], [-3.17, 3.66, 14.98], [-4.75, 4.57, 16.54], [-3.17, 3.66, 19.63], [-4.75, 4.57, 21.19], [-3.17, 3.66, 22.75], [-4.75, 4.57, 25.78], [-3.17, 3.66, 27.35], [-4.74, 4.6, 28.89], [-14.25, 0.91, 7.24], [-0.0, 1.83, 8.81], [-14.25, 0.91, 10.37], [0.0, 1.83, 13.42], [-14.25, 0.91, 14.98], [0.0, 1.83, 16.54], [-14.25, 0.91, 19.63], [0.0, 1.83, 21.19], [-14.25, 0.91, 22.75], [-0.0, 1.84, 25.82], [-14.24, 0.92, 27.36], [-15.82, 1.83, 28.96], [-15.84, 3.66, 7.24], [-1.58, 4.57, 8.81], [-15.84, 3.66, 10.37], [-1.58, 4.57, 13.42], [0.0, 3.66, 14.98], [-1.58, 4.57, 16.54], [0.0, 3.66, 19.63], [-1.58, 4.57, 21.19], [0.0, 3.66, 22.75], [-1.57, 4.58, 25.82], [-15.83, 3.66, 27.39], [-1.6, 4.57, 28.95], [-6.79, 1.34, 48.59], [-9.43, 5.39, 48.59], [-5.02, 1.47, 48.79], [-7.66, 5.26, 48.79], [-9.55, 2.46, 47.33], [-6.91, 4.27, 47.33], [-7.54, 2.43, 47.28], [-4.9, 4.3, 47.28], [-6.9, 1.53, 45.69], [-9.54, 5.2, 45.69], [-4.96, 1.5, 45.72], [-7.6, 5.23, 45.72], [-9.54, 2.45, 44.16], [-6.9, 4.28, 44.16], [-7.54, 2.43, 44.16], [-4.9, 4.3, 44.16], [-6.9, 1.53, 42.61], [-9.54, 5.2, 42.61], [-4.96, 1.48, 42.61], [-7.6, 5.24, 42.61], [-9.55, 2.45, 41.06], [-6.91, 4.28, 41.06], [-7.54, 2.42, 41.06], [-4.9, 4.31, 41.06], [-6.9, 1.53, 39.5], [-9.54, 5.2, 39.5], [-4.96, 1.48, 39.5], [-7.6, 5.24, 39.5], [-9.55, 2.45, 37.95], [-6.91, 4.28, 37.95], [-7.54, 2.42, 37.95], [-4.9, 4.31, 37.95], [-6.91, 1.52, 36.39], [-9.55, 5.2, 36.39], [-4.98, 1.49, 36.4], [-7.62, 5.24, 36.39], [-9.55, 2.45, 34.84], [-6.91, 4.27, 34.85], [-7.54, 2.41, 34.84], [-4.9, 4.31, 34.85], [-6.93, 1.51, 33.25], [-9.56, 5.21, 33.26], [-5.0, 1.48, 33.27], [-7.64, 5.24, 33.27], [-9.44, 2.59, 31.91], [-6.82, 4.11, 31.94], [-7.61, 2.43, 31.8], [-4.99, 4.26, 31.84], [-12.07, 1.34, 48.59], [-14.71, 5.39, 48.59], [-10.3, 1.47, 48.79], [-12.94, 5.26, 48.79], [-14.83, 2.46, 47.33], [-12.19, 4.27, 47.33], [-12.82, 2.43, 47.28], [-10.18, 4.3, 47.28], [-12.18, 1.53, 45.69], [-14.82, 5.2, 45.69], [-10.24, 1.5, 45.72], [-12.88, 5.23, 45.72], [-14.82, 2.45, 44.16], [-12.18, 4.28, 44.16], [-12.81, 2.43, 44.16], [-10.18, 4.3, 44.16], [-12.18, 1.53, 42.61], [-14.82, 5.2, 42.61], [-10.24, 1.48, 42.61], [-12.88, 5.24, 42.61], [-14.83, 2.45, 41.06], [-12.19, 4.28, 41.06], [-12.82, 2.42, 41.06], [-10.18, 4.31, 41.06], [-12.18, 1.53, 39.5], [-14.82, 5.2, 39.5], [-10.24, 1.48, 39.5], [-12.88, 5.24, 39.5], [-14.83, 2.45, 37.95], [-12.19, 4.28, 37.95], [-12.82, 2.42, 37.95], [-10.18, 4.31, 37.95], [-12.19, 1.53, 36.39], [-14.83, 5.2, 36.39], [-10.25, 1.49, 36.39], [-12.9, 5.24, 36.39], [-14.83, 2.45, 34.85], [-12.19, 4.28, 34.86], [-12.82, 2.42, 34.85], [-10.18, 4.31, 34.85], [-12.2, 1.52, 33.25], [-14.84, 5.22, 33.25], [-10.28, 1.47, 33.26], [-12.91, 5.25, 33.27], [-14.74, 2.62, 31.94], [-12.07, 4.12, 31.96], [-12.9, 2.47, 31.82], [-10.24, 4.26, 31.82], [-1.51, 1.34, 48.59], [-4.15, 5.39, 48.59], [-15.58, 1.47, 48.79], [-2.38, 5.26, 48.79], [-4.27, 2.46, 47.33], [-1.63, 4.27, 47.33], [-2.26, 2.43, 47.28], [-15.46, 4.3, 47.28], [-1.62, 1.53, 45.69], [-4.26, 5.2, 45.69], [-15.52, 1.5, 45.72], [-2.32, 5.23, 45.72], [-4.26, 2.45, 44.16], [-1.62, 4.28, 44.16], [-2.26, 2.43, 44.16], [-15.45, 4.3, 44.16], [-1.62, 1.53, 42.61], [-4.26, 5.2, 42.61], [-15.52, 1.48, 42.61], [-2.32, 5.24, 42.61], [-4.27, 2.45, 41.06], [-1.63, 4.28, 41.06], [-2.26, 2.42, 41.06], [-15.46, 4.31, 41.06], [-1.62, 1.53, 39.5], [-4.26, 5.2, 39.5], [-15.52, 1.48, 39.5], [-2.32, 5.24, 39.5], [-4.27, 2.45, 37.95], [-1.63, 4.28, 37.95], [-2.26, 2.42, 37.95], [-15.46, 4.31, 37.95], [-1.63, 1.53, 36.39], [-4.27, 5.2, 36.39], [-15.53, 1.49, 36.39], [-2.33, 5.24, 36.39], [-4.27, 2.45, 34.86], [-1.63, 4.28, 34.84], [-2.26, 2.42, 34.85], [-15.46, 4.32, 34.84], [-1.64, 1.52, 33.25], [-4.29, 5.21, 33.26], [-15.55, 1.48, 33.27], [-2.36, 5.25, 33.26], [-4.16, 2.61, 31.96], [-1.53, 4.14, 31.91], [-2.32, 2.46, 31.82], [-15.53, 4.29, 31.8]], "largest_force_eV_per_A": 0.04}, "run_times": ["structure search with the learned potential PET-MAD and D3 (264 atoms): 558 s on 16 vCPUs (AMD EPYC).", "r²SCAN+rVV10 potentials and edges of a bulk crystal in our DFT code, 2 runs (6 to 8 atoms): 5 to 7 s each on 16 vCPUs (AMD EPYC).", "HSE06 band edges of a bulk crystal in our DFT code, 2 runs (6 to 8 atoms): 7 to 10 s each on 16 vCPUs (AMD EPYC).", "r²SCAN+rVV10 relaxation of a slab in our DFT code, 5 runs (120 to 264 atoms): 99 to 1,475 s each on 16 vCPUs (AMD EPYC).", "r²SCAN+rVV10 single point of a slab in our DFT code, 5 runs (120 to 264 atoms): 52 to 491 s each on 16 vCPUs (AMD EPYC, Intel Xeon)."]}